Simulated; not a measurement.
{"material": "I4₁/a CaWO₄(001) on I23 Bi₁₂SiO₂₀(100)", "family": "junctions of semiconductors and insulators", "design": {"substrate": "Bi12SiO20", "film": "CaWO4", "fit": 1}, "method": "One abrupt interface between two stoichiometric slabs in vacuum, at 0 K, with the film strained to the substrate. Indices are on the axes of each space group's standard setting. Each crystal was relaxed beforehand in r²SCAN+rVV10 in VASP. The learned potential PET-MAD ranked its faces and endings, and with D3 chose the arrangement, and but for magnetic metals and some other magnets set the film's thinning and inner displacements and each slab's far face, which DFT holds as they are. r²SCAN+rVV10 in our DFT code (PAW, 480 eV, dipole correction) relaxed up to 6 Å on each side of the interface, and the same atoms of each slab alone, for up to three pairs of endings. The values are those of the pair with the highest work of separation less the cost of its two cuts, which is the potential's less what the bare slabs gain in DFT. Band edges are those of the unstrained bulk crystals in HSE06, plus any spin–orbit shift, lined up by the atoms' potentials in each slab's middle, and followed to the interface along any field there. The spin–orbit shifts of Bi₁₂SiO₂₀ are HSE06's own, on that build. They're how far the whole zone's edges move, against the mean potential, when the coupling is turned on. The spin–orbit shifts of CaWO₄ are from r²SCAN in VASP.", "check_against_measurements": {"summary": "The valence offsets were compared with published measurements on 103 pairs, whatever face was measured, and the conduction offsets on 40, many of them derived from measured gaps. They were 0.91 and 0.93 eV off (root mean square). Half of the valence offsets were within 0.38 eV, but 19 missed by over 1 eV, and the worst by 3.9 eV. Sorted afterwards, those with a face that is said to be made neutral by a partly filled plane, or with a warning of a field, did no better than predicting no change, and those with a gap of over 6 eV were about 1.2 eV off. The work and the dipole are unchecked. About a fifth of the library was added after this comparison: most of its magnets, ordered alloys and semimetals, every crystal of over 24 atoms, and those with Pr, Nd or a noble gas.", "properties": {"valence offset": {"bar": "missed, with a mean error in a change of 0.92 eV, against a bar of 0.35 and 1.76 for predicting no change", "least_change_taken_as_resolved": "0.95 eV"}, "conduction offset": {"bar": "missed, with a mean error in a change of 0.70 eV, against a bar of 0.35 and 1.42 for predicting no change", "least_change_taken_as_resolved": "0.95 eV"}}}, "known_limit": "Our DFT code often warns that a k-mesh, which is shifted off Γ, lacks the crystal's symmetry. For 107 bulk crystals with that warning, the HSE06 gaps were within 0.1 eV of VASP's. Its effect on the slabs is untested.", "warnings": ["Only those faces of Bi₁₂SiO₂₀ that have small cells were tried, so it may have one of lower energy.", "Nothing tests how far the two crystals would react in time, or whether this interface could be grown. Other faces, endings or oxygen contents can give very different values."], "caution": "Some of these results are doubtful; see the notes after them.", "substrate": {"formula": "Bi12SiO20", "space_group": "I23", "lattice_lengths_A": [10.07, 10.07, 10.07], "face": "(100)", "cells_in_the_ending": 1, "outer_planes_before_relaxing": "O₂, Bi₄SiO₄ at 1.0 Å, O₂ at 1.9 Å, O₂ at 2.3 Å", "on_the_relaxed_bare_face": "each element's outermost atom lies at a depth of 0.0 Å for O, 0.7 Å for Bi and 0.8 Å for Si", "hse06_gap_eV": 3.2, "r2scan_rvv10_gap_without_spin_orbit_coupling_eV": 2.82, "spin_orbit_coupling_included": true, "bare_ionisation_energy_eV": 6.61, "bare_electron_affinity_eV": 3.41}, "film": {"formula": "CaWO4", "space_group": "I4_1/a", "lattice_lengths_A": [5.222, 5.222, 11.258], "face": "(001)", "cells_in_the_ending": 1, "outer_planes_before_relaxing": "O₂, CaW at 1.0 Å, O₂ at 2.0 Å, O₂ at 2.8 Å", "on_the_relaxed_bare_face": "each element's outermost atom lies at a depth of 0.0 Å for O, 1.0 Å for Ca and 1.0 Å for W", "note": "The lattice lengths are the unstrained crystal's, and the bare levels the strained film's.", "hse06_gap_eV": 5.58, "r2scan_rvv10_gap_without_spin_orbit_coupling_eV": 4.54, "spin_orbit_coupling_included": true, "bare_ionisation_energy_eV": 8.65, "bare_electron_affinity_eV": 3.07}, "fit": "4 cells of CaWO₄(001) on 1 of Bi₁₂SiO₂₀(100), with [100] along [001], in 101.4 Å² and 300 atoms; the film is strained by −3.6% and −3.6% in the plane and +2.8% along its normal", "values": {"valence_offset_eV": -0.89, "conduction_offset_eV": 1.49, "work_of_separation_J_per_m2": 0.76, "shortest_distance_across_A": 2.21, "interface_dipole_eV": 1.15, "alignment": "straddling (type I), with the lower conduction edge in Bi₁₂SiO₂₀ and the higher valence edge in Bi₁₂SiO₂₀"}, "standard_errors": {}, "definitions": {"valence_offset_eV": "The film's valence edge less the substrate's.", "conduction_offset_eV": "The film's conduction edge less the substrate's.", "work_of_separation_J_per_m2": "The energy to part the interface into two relaxed slabs, with the film still strained.", "shortest_distance_across_A": "The shortest distance between an atom of the substrate and one of the film.", "interface_dipole_eV": "How far joining raises the film's levels against the substrate's, from where a common vacuum level puts them."}, "search": ["the learned potential PET-MAD, with D3's dispersion, relaxed 64 placings of 2 pairs of endings, and has a work of separation of 0.71 J/m² for this one", "Bi₁₂SiO₂₀ ends, before relaxing and in one cell of its face, in O₂, Bi₄SiO₄ at 1.0 Å, O₂ at 1.9 Å, O₂ at 2.3 Å", "CaWO₄ ends, before relaxing and in one cell of its face, in O₂, CaW at 1.0 Å, O₂ at 2.0 Å, O₂ at 2.8 Å"], "other_endings": ["in the same DFT with Bi₁₂SiO₂₀ ending in O₂, Bi₄O₂ at 0.5 Å, O₄ at 1.2 Å, Bi₄O₂ at 1.8 Å, which ranks 0.19 J/m² behind: valence offset −2.01 eV, conduction offset +0.37 eV, dipole +0.52 eV and work of separation 0.57 J/m², with a bare ionisation energy of 6.13 eV for Bi₁₂SiO₂₀ and Ca–O nearest across (its joined cell's furthest atom, of O, moved 0.62 Å)"], "bonding": "shortest distance across 2.21 Å (W–O, the film's atom first); contacts within 1.17 times their covalent radii and 0.7 Å of both atoms' shortest: W–O 2.0 per nm² at 2.21–2.23 Å, O–Bi 2.0 per nm² at 2.32–2.34 Å, Ca–O 3.9 per nm² at 2.44–2.61 Å", "structure": {"cell_A": [[10.07, 0.0, 0.0], [0.0, 10.07, 0.0], [0.0, 0.0, 53.76]], "symbols": "O O Bi Bi Bi Bi O O O O O O O O Bi Bi Bi Bi O O O O Bi Bi O O Si O O Bi Bi O O O O Bi Bi Bi Bi O O O O O O O O Bi Bi Bi Bi O O O O Bi Bi O O Si O O Bi Bi O O O O Bi Bi Bi Bi O O O O O O O O Bi Bi Bi Bi O O O O Bi Bi O O Si O O Bi Bi O O O O Bi Bi Bi Bi O O O O O O O O Bi Bi Bi Bi O O O O Bi Bi O O Si O O Bi Bi O O O O Ca W O O O O Ca W O O O O Ca W O O O O Ca W O O O O Ca W O O O O Ca W O O O O Ca W O O O O Ca W O O O O Ca W O O O O Ca W O O O O Ca W O O O O Ca W O O O O Ca W O O O O Ca W O O O O Ca W O O O O Ca W O O O O Ca W O O O O Ca W O O O O Ca W O O O O Ca W O O O O Ca W O O O O Ca W O O O O Ca W O O O O Ca W O O O O Ca W O O O O Ca W O O O O Ca W O O O O Ca W O O", "substrate_atoms": 132, "positions_from_the_learned_potential_A": [[6.63, 5.03, 6.98], [3.43, 5.04, 6.99], [6.82, 9.82, 7.48], [3.25, 0.26, 7.49], [4.97, 6.69, 7.43], [5.09, 3.38, 7.43], [7.86, 7.98, 7.79], [2.21, 2.1, 7.81], [9.87, 3.73, 7.93], [0.2, 6.36, 7.91], [4.95, 1.27, 8.15], [5.12, 8.81, 8.14], [3.08, 7.05, 8.62], [6.98, 3.03, 8.63], [9.78, 8.18, 8.73], [0.28, 1.9, 8.74], [1.93, 5.15, 8.5], [8.12, 4.93, 8.49], [2.47, 9.9, 9.35], [7.6, 0.17, 9.35], [5.77, 6.12, 9.46], [4.3, 3.95, 9.46], [3.26, 8.15, 10.46], [6.81, 1.93, 10.46], [1.31, 2.55, 10.5], [8.75, 7.52, 10.5], [5.03, 5.04, 10.47], [8.76, 2.58, 10.76], [1.31, 7.5, 10.75], [6.82, 8.32, 10.76], [3.25, 1.75, 10.76], [6.08, 4.23, 11.43], [3.99, 5.86, 11.42], [2.44, 0.16, 11.99], [7.63, 9.91, 11.99], [1.83, 4.89, 12.36], [8.24, 5.18, 12.36], [9.92, 1.76, 12.43], [0.15, 8.31, 12.43], [3.05, 3.05, 12.59], [7.02, 7.02, 12.59], [4.9, 8.73, 13.08], [5.17, 1.34, 13.08], [9.94, 6.38, 13.16], [0.13, 3.69, 13.16], [8.08, 1.99, 13.65], [1.99, 8.08, 13.65], [4.89, 3.28, 13.81], [5.18, 6.79, 13.81], [6.86, 0.15, 13.88], [3.21, 9.92, 13.88], [7.51, 4.9, 14.3], [2.56, 5.17, 14.3], [0.95, 0.95, 14.69], [9.12, 9.12, 14.69], [8.31, 3.21, 15.49], [1.76, 6.86, 15.49], [6.38, 7.59, 15.51], [3.69, 2.48, 15.51], [0.0, 0.0, 15.64], [3.69, 7.59, 15.77], [6.38, 2.48, 15.77], [1.76, 3.21, 15.78], [8.31, 6.86, 15.78], [0.95, 9.12, 16.59], [9.12, 0.95, 16.59], [7.51, 5.17, 16.98], [2.56, 4.9, 16.98], [6.86, 9.92, 17.4], [3.21, 0.15, 17.4], [4.89, 6.79, 17.47], [5.18, 3.28, 17.47], [8.08, 8.08, 17.63], [1.99, 1.99, 17.63], [9.94, 3.69, 18.12], [0.13, 6.38, 18.12], [4.9, 1.34, 18.2], [5.17, 8.73, 18.2], [3.05, 7.02, 18.69], [7.02, 3.05, 18.69], [9.92, 8.31, 18.85], [0.15, 1.76, 18.85], [1.83, 5.18, 18.92], [8.24, 4.89, 18.92], [2.48, 9.94, 19.33], [7.59, 0.13, 19.33], [5.99, 5.99, 19.72], [4.08, 4.08, 19.72], [3.28, 8.24, 20.53], [6.79, 1.83, 20.53], [1.34, 2.56, 20.54], [8.73, 7.51, 20.54], [5.04, 5.04, 20.67], [8.73, 2.56, 20.81], [1.34, 7.51, 20.81], [6.79, 8.24, 20.82], [3.28, 1.83, 20.82], [6.05, 4.12, 21.6], [4.02, 5.95, 21.6], [2.5, 0.21, 22.09], [7.58, 9.84, 22.1], [1.93, 4.86, 22.43], [8.14, 5.2, 22.42], [9.86, 1.73, 22.49], [0.2, 8.35, 22.49], [3.13, 3.14, 22.54], [6.92, 6.91, 22.52], [4.97, 8.75, 23.25], [5.1, 1.3, 23.25], [9.67, 6.55, 23.42], [0.38, 3.53, 23.41], [7.96, 2.06, 23.56], [2.1, 8.01, 23.56], [4.85, 3.26, 24.07], [5.22, 6.79, 24.06], [6.77, 0.08, 24.02], [3.31, 9.98, 24.02], [7.51, 4.99, 24.43], [2.55, 5.09, 24.43], [0.73, 1.06, 24.86], [9.32, 9.02, 24.85], [8.13, 3.13, 25.44], [1.95, 6.94, 25.44], [6.68, 7.86, 25.18], [3.4, 2.19, 25.22], [10.06, 0.0, 25.9], [3.92, 7.3, 25.9], [6.15, 2.78, 25.9], [1.57, 3.01, 25.59], [8.51, 7.05, 25.56], [1.05, 9.22, 26.81], [8.98, 0.86, 26.79], [4.14, 1.34, 46.78], [0.83, 8.72, 46.78], [2.48, 10.07, 45.76], [5.0, 7.55, 45.78], [1.24, 1.65, 44.84], [3.73, 8.41, 44.85], [3.78, 0.83, 43.88], [1.19, 9.24, 43.88], [2.48, 7.55, 42.92], [5.0, 10.07, 42.89], [0.78, 1.25, 41.92], [4.18, 8.83, 41.91], [1.64, 8.86, 41.0], [3.32, 1.22, 40.99], [5.0, 7.55, 39.99], [2.49, 10.07, 39.99], [3.7, 9.23, 38.99], [1.27, 0.84, 38.99], [1.27, 8.39, 38.1], [3.7, 1.68, 38.1], [5.0, 10.07, 37.1], [2.49, 7.55, 37.1], [3.32, 8.77, 36.1], [1.64, 1.31, 36.1], [4.16, 1.31, 35.21], [0.8, 8.77, 35.2], [2.49, 10.07, 34.21], [5.0, 7.55, 34.21], [1.18, 1.67, 33.21], [3.79, 8.39, 33.2], [3.74, 0.77, 32.26], [1.24, 9.26, 32.32], [2.56, 7.63, 31.27], [5.01, 0.0, 31.25], [0.71, 1.26, 30.36], [4.28, 8.78, 30.28], [1.77, 9.0, 29.37], [3.29, 1.29, 29.35], [4.93, 7.75, 28.08], [2.38, 0.21, 28.24], [3.73, 9.67, 27.31], [1.5, 1.65, 27.45], [4.14, 6.37, 46.78], [0.83, 3.68, 46.78], [2.48, 5.03, 45.76], [5.0, 2.51, 45.78], [1.24, 6.69, 44.84], [3.73, 3.38, 44.85], [3.78, 5.86, 43.88], [1.19, 4.2, 43.88], [2.48, 2.52, 42.92], [5.0, 5.03, 42.89], [0.78, 6.28, 41.92], [4.18, 3.79, 41.91], [1.64, 3.83, 41.0], [3.32, 6.25, 40.99], [5.0, 2.52, 39.99], [2.49, 5.03, 39.99], [3.7, 4.19, 38.99], [1.27, 5.87, 38.99], [1.27, 3.35, 38.1], [3.7, 6.71, 38.1], [5.0, 5.03, 37.1], [2.49, 2.51, 37.1], [3.32, 3.73, 36.1], [1.64, 6.35, 36.1], [4.16, 6.34, 35.21], [0.8, 3.74, 35.2], [2.49, 5.03, 34.21], [5.0, 2.52, 34.21], [1.18, 6.71, 33.21], [3.79, 3.35, 33.2], [3.82, 5.87, 32.19], [1.17, 4.2, 32.31], [2.5, 2.47, 31.3], [5.01, 5.03, 31.17], [0.94, 6.25, 30.39], [4.04, 3.89, 30.19], [1.5, 3.78, 29.57], [3.44, 6.34, 29.27], [5.09, 2.31, 28.06], [2.52, 4.93, 28.63], [3.48, 4.02, 27.46], [1.3, 5.72, 27.59], [9.18, 1.34, 46.78], [5.87, 8.72, 46.78], [7.52, 10.07, 45.76], [10.04, 7.55, 45.78], [6.28, 1.65, 44.84], [8.77, 8.41, 44.85], [8.81, 0.83, 43.88], [6.23, 9.24, 43.88], [7.52, 7.55, 42.92], [10.04, 10.07, 42.89], [5.82, 1.25, 41.92], [9.21, 8.83, 41.91], [6.67, 8.86, 41.0], [8.35, 1.22, 40.99], [10.04, 7.55, 39.99], [7.52, 10.07, 39.99], [8.73, 9.23, 38.99], [6.31, 0.84, 38.99], [6.31, 8.39, 38.1], [8.74, 1.68, 38.1], [10.04, 10.07, 37.1], [7.52, 7.55, 37.1], [8.35, 8.77, 36.1], [6.67, 1.31, 36.1], [9.19, 1.31, 35.21], [5.84, 8.77, 35.2], [7.52, 10.07, 34.21], [10.04, 7.55, 34.21], [6.22, 1.67, 33.21], [8.83, 8.39, 33.2], [8.77, 0.8, 32.32], [6.28, 9.3, 32.25], [7.51, 7.59, 31.29], [10.04, 10.07, 31.37], [5.73, 1.29, 30.27], [9.3, 8.81, 30.36], [6.73, 8.78, 29.34], [8.23, 1.08, 29.34], [0.2, 7.58, 28.63], [7.63, 9.85, 28.23], [8.53, 8.43, 27.44], [6.28, 0.38, 27.29], [9.18, 6.37, 46.78], [5.87, 3.68, 46.78], [7.52, 5.03, 45.76], [10.04, 2.51, 45.78], [6.28, 6.69, 44.84], [8.77, 3.38, 44.85], [8.81, 5.86, 43.88], [6.23, 4.2, 43.88], [7.52, 2.52, 42.92], [10.04, 5.03, 42.89], [5.82, 6.28, 41.92], [9.21, 3.79, 41.91], [6.67, 3.83, 41.0], [8.35, 6.25, 40.99], [10.04, 2.52, 39.99], [7.52, 5.03, 39.99], [8.73, 4.19, 38.99], [6.31, 5.87, 38.99], [6.31, 3.35, 38.1], [8.74, 6.71, 38.1], [10.04, 5.03, 37.1], [7.52, 2.51, 37.1], [8.35, 3.73, 36.1], [6.67, 6.35, 36.1], [9.19, 6.34, 35.21], [5.84, 3.74, 35.2], [7.52, 5.03, 34.21], [10.04, 2.52, 34.21], [6.22, 6.71, 33.21], [8.83, 3.35, 33.2], [8.84, 5.87, 32.31], [6.2, 4.19, 32.18], [7.45, 2.43, 31.27], [10.04, 5.03, 31.3], [5.96, 6.19, 30.18], [9.07, 3.81, 30.39], [6.56, 3.73, 29.27], [8.51, 6.29, 29.57], [9.82, 2.49, 28.63], [7.48, 5.14, 28.63], [8.71, 4.34, 27.59], [6.53, 6.05, 27.46]], "relaxed_positions_A": [[6.63, 5.03, 6.98], [3.43, 5.04, 6.99], [6.82, 9.82, 7.48], [3.25, 0.26, 7.49], [4.97, 6.69, 7.43], [5.09, 3.38, 7.43], [7.86, 7.98, 7.79], [2.21, 2.1, 7.81], [9.87, 3.73, 7.93], [0.2, 6.36, 7.91], [4.95, 1.27, 8.15], [5.12, 8.81, 8.14], [3.08, 7.05, 8.62], [6.98, 3.03, 8.63], [9.78, 8.18, 8.73], [0.28, 1.9, 8.74], [1.93, 5.15, 8.5], [8.12, 4.93, 8.49], [2.47, 9.9, 9.35], [7.6, 0.17, 9.35], [5.77, 6.12, 9.46], [4.3, 3.95, 9.46], [3.26, 8.15, 10.46], [6.81, 1.93, 10.46], [1.31, 2.55, 10.5], [8.75, 7.52, 10.5], [5.03, 5.04, 10.47], [8.76, 2.58, 10.76], [1.31, 7.5, 10.75], [6.82, 8.32, 10.76], [3.25, 1.75, 10.76], [6.08, 4.23, 11.43], [3.99, 5.86, 11.42], [2.44, 0.16, 11.99], [7.63, 9.91, 11.99], [1.83, 4.89, 12.36], [8.24, 5.18, 12.36], [9.92, 1.76, 12.43], [0.15, 8.31, 12.43], [3.05, 3.05, 12.59], [7.02, 7.02, 12.59], [4.9, 8.73, 13.08], [5.17, 1.34, 13.08], [9.94, 6.38, 13.16], [0.13, 3.69, 13.16], [8.08, 1.99, 13.65], [1.99, 8.08, 13.65], [4.89, 3.28, 13.81], [5.18, 6.79, 13.81], [6.86, 0.15, 13.88], [3.21, 9.92, 13.88], [7.51, 4.9, 14.3], [2.56, 5.17, 14.3], [0.95, 0.95, 14.69], [9.12, 9.12, 14.69], [8.31, 3.21, 15.49], [1.76, 6.86, 15.49], [6.38, 7.59, 15.51], [3.69, 2.48, 15.51], [0.0, 0.0, 15.64], [3.69, 7.59, 15.77], [6.38, 2.48, 15.77], [1.76, 3.21, 15.78], [8.31, 6.86, 15.78], [0.95, 9.12, 16.59], [9.12, 0.95, 16.59], [7.51, 5.17, 16.98], [2.56, 4.9, 16.98], [6.86, 9.92, 17.4], [3.21, 0.15, 17.4], [4.89, 6.79, 17.47], [5.18, 3.28, 17.47], [8.08, 8.08, 17.63], [1.99, 1.99, 17.63], [9.94, 3.69, 18.12], [0.13, 6.38, 18.12], [4.9, 1.34, 18.2], [5.17, 8.73, 18.2], [3.05, 7.02, 18.69], [7.02, 3.05, 18.69], [9.92, 8.31, 18.85], [0.15, 1.76, 18.85], [1.83, 5.18, 18.92], [8.24, 4.89, 18.92], [2.48, 9.94, 19.33], [7.59, 0.13, 19.33], [5.99, 5.99, 19.72], [4.08, 4.08, 19.72], [3.28, 8.24, 20.53], [6.79, 1.83, 20.53], [1.34, 2.56, 20.54], [8.73, 7.51, 20.54], [5.04, 5.04, 20.67], [8.73, 2.56, 20.81], [1.34, 7.51, 20.81], [6.79, 8.24, 20.82], [3.28, 1.83, 20.82], [6.05, 4.12, 21.6], [4.02, 5.95, 21.61], [2.49, 0.21, 22.09], [7.58, 9.85, 22.09], [1.94, 4.86, 22.43], [8.13, 5.2, 22.42], [9.86, 1.74, 22.49], [0.21, 8.34, 22.49], [3.13, 3.14, 22.54], [6.92, 6.92, 22.52], [4.97, 8.76, 23.26], [5.09, 1.31, 23.26], [9.67, 6.55, 23.43], [0.39, 3.53, 23.42], [7.95, 2.08, 23.55], [2.11, 7.98, 23.55], [4.86, 3.26, 24.08], [5.21, 6.8, 24.07], [6.77, 0.08, 24.01], [3.3, 9.98, 24.01], [7.5, 4.98, 24.43], [2.56, 5.09, 24.43], [0.73, 1.06, 24.86], [9.33, 9.01, 24.85], [8.13, 3.13, 25.43], [1.94, 6.94, 25.43], [6.67, 7.87, 25.19], [3.41, 2.2, 25.22], [10.06, 0.0, 25.9], [3.9, 7.3, 25.9], [6.17, 2.78, 25.9], [1.58, 3.01, 25.58], [8.49, 7.05, 25.56], [1.06, 9.23, 26.81], [8.97, 0.85, 26.79], [4.14, 1.34, 46.74], [0.84, 8.72, 46.74], [2.49, 10.07, 45.72], [5.01, 7.55, 45.74], [1.24, 1.65, 44.8], [3.74, 8.42, 44.81], [3.78, 0.83, 43.84], [1.2, 9.24, 43.84], [2.49, 7.55, 42.88], [5.01, 10.07, 42.85], [0.79, 1.25, 41.88], [4.18, 8.83, 41.87], [1.64, 8.86, 40.96], [3.32, 1.22, 40.95], [5.01, 7.55, 39.95], [2.49, 10.07, 39.95], [3.7, 9.23, 38.95], [1.28, 0.84, 38.95], [1.28, 8.39, 38.06], [3.71, 1.68, 38.06], [5.01, 10.07, 37.06], [2.49, 7.55, 37.06], [3.32, 8.77, 36.06], [1.64, 1.31, 36.06], [4.16, 1.31, 35.17], [0.81, 8.77, 35.16], [2.49, 10.07, 34.17], [5.01, 7.55, 34.17], [1.19, 1.68, 33.17], [3.8, 8.39, 33.16], [3.74, 0.78, 32.25], [1.24, 9.25, 32.3], [2.56, 7.63, 31.26], [5.01, 0.0, 31.25], [0.73, 1.25, 30.33], [4.28, 8.78, 30.27], [1.78, 8.97, 29.35], [3.29, 1.27, 29.36], [4.93, 7.77, 28.07], [2.38, 0.21, 28.24], [3.73, 9.7, 27.29], [1.5, 1.65, 27.46], [4.14, 6.38, 46.74], [0.84, 3.68, 46.74], [2.49, 5.03, 45.72], [5.01, 2.52, 45.74], [1.24, 6.69, 44.8], [3.74, 3.38, 44.81], [3.78, 5.87, 43.84], [1.2, 4.2, 43.84], [2.49, 2.52, 42.88], [5.01, 5.04, 42.85], [0.79, 6.29, 41.88], [4.18, 3.79, 41.87], [1.64, 3.83, 40.96], [3.32, 6.26, 40.95], [5.01, 2.52, 39.95], [2.49, 5.04, 39.95], [3.7, 4.19, 38.95], [1.28, 5.87, 38.95], [1.28, 3.36, 38.06], [3.71, 6.71, 38.06], [5.01, 5.04, 37.06], [2.49, 2.52, 37.06], [3.32, 3.74, 36.06], [1.64, 6.35, 36.06], [4.16, 6.35, 35.17], [0.81, 3.74, 35.16], [2.49, 5.04, 34.17], [5.01, 2.52, 34.17], [1.19, 6.71, 33.17], [3.8, 3.36, 33.16], [3.83, 5.89, 32.18], [1.16, 4.19, 32.3], [2.49, 2.48, 31.28], [5.01, 5.04, 31.16], [0.94, 6.25, 30.38], [4.03, 3.89, 30.18], [1.5, 3.79, 29.58], [3.46, 6.34, 29.28], [5.09, 2.29, 28.05], [2.55, 4.92, 28.64], [3.5, 4.0, 27.46], [1.33, 5.71, 27.59], [9.18, 1.34, 46.74], [5.87, 8.72, 46.74], [7.52, 10.07, 45.72], [10.04, 7.55, 45.74], [6.28, 1.65, 44.8], [8.77, 8.42, 44.81], [8.82, 0.83, 43.84], [6.23, 9.24, 43.84], [7.52, 7.55, 42.88], [10.04, 10.07, 42.85], [5.82, 1.25, 41.88], [9.21, 8.83, 41.87], [6.68, 8.86, 40.96], [8.36, 1.22, 40.95], [10.04, 7.55, 39.95], [7.52, 10.07, 39.95], [8.74, 9.23, 38.95], [6.31, 0.84, 38.95], [6.31, 8.39, 38.06], [8.74, 1.68, 38.06], [10.04, 10.07, 37.06], [7.52, 7.55, 37.06], [8.36, 8.77, 36.06], [6.68, 1.31, 36.06], [9.2, 1.31, 35.17], [5.84, 8.77, 35.16], [7.52, 10.07, 34.17], [10.04, 7.55, 34.17], [6.22, 1.68, 33.17], [8.83, 8.39, 33.16], [8.78, 0.82, 32.3], [6.28, 9.29, 32.24], [7.52, 7.59, 31.28], [10.04, 10.07, 31.35], [5.73, 1.28, 30.26], [9.29, 8.82, 30.33], [6.73, 8.8, 29.35], [8.23, 1.1, 29.34], [0.2, 7.56, 28.62], [7.64, 9.86, 28.23], [8.53, 8.42, 27.45], [6.29, 0.36, 27.27], [9.18, 6.38, 46.74], [5.87, 3.68, 46.74], [7.52, 5.03, 45.72], [10.04, 2.52, 45.74], [6.28, 6.69, 44.8], [8.77, 3.38, 44.81], [8.82, 5.87, 43.84], [6.23, 4.2, 43.84], [7.52, 2.52, 42.88], [10.04, 5.04, 42.85], [5.82, 6.29, 41.88], [9.21, 3.79, 41.87], [6.68, 3.83, 40.96], [8.36, 6.26, 40.95], [10.04, 2.52, 39.95], [7.52, 5.04, 39.95], [8.74, 4.19, 38.95], [6.31, 5.87, 38.95], [6.31, 3.36, 38.06], [8.74, 6.71, 38.06], [10.04, 5.04, 37.06], [7.52, 2.52, 37.06], [8.36, 3.74, 36.06], [6.68, 6.35, 36.06], [9.2, 6.35, 35.17], [5.84, 3.74, 35.16], [7.52, 5.04, 34.17], [10.04, 2.52, 34.17], [6.22, 6.71, 33.17], [8.83, 3.36, 33.16], [8.85, 5.88, 32.31], [6.19, 4.18, 32.18], [7.45, 2.44, 31.25], [10.04, 5.03, 31.29], [5.98, 6.18, 30.18], [9.07, 3.82, 30.38], [6.54, 3.74, 29.28], [8.51, 6.28, 29.57], [9.82, 2.51, 28.62], [7.46, 5.15, 28.64], [8.69, 4.36, 27.59], [6.51, 6.06, 27.46]], "largest_force_eV_per_A": 0.079}, "notes_on_the_results": {"warnings": ["In the slab of CaWO₄, the elements' potentials have shifted from the bulk's by amounts that differ by 0.38 eV, and their mean places its edges.", "The comparison with measurements had no search of the whole zone, and took every spin–orbit shift from r²SCAN, so it doesn't test how the edges of Bi₁₂SiO₂₀ are found here."]}, "run_times": ["structure search with the learned potential PET-MAD and D3 (300 atoms): 2,025 s on 16 vCPUs (AMD EPYC).", "r²SCAN+rVV10 potentials and edges of a bulk crystal in our DFT code, 2 runs (12 to 33 atoms): 8 to 11 s each on 16 vCPUs (AMD EPYC, Intel Xeon).", "HSE06 band edges of a bulk crystal in our DFT code (33 atoms): 18 s on 60 vCPUs (AMD EPYC).", "HSE06 band edges of a bulk crystal in our DFT code (12 atoms): 14 s on 16 vCPUs (AMD EPYC).", "r²SCAN+rVV10 relaxation of a slab in our DFT code, 5 runs (132 to 300 atoms): 87 to 2,039 s each on 16 vCPUs (AMD EPYC, Intel Xeon).", "r²SCAN+rVV10 single point of a slab in our DFT code, 5 runs (132 to 300 atoms): 92 to 550 s each on 16 vCPUs (Intel Xeon).", "HSE06 band edges of Bi₁₂SiO₂₀, at listed points and over the zone, in our DFT code (33 atoms): 38 s on 16 vCPUs (AMD EPYC).", "HSE06 band edges of Bi₁₂SiO₂₀ over the zone, without and with spin–orbit coupling, each started from r²SCAN, in our DFT code (33 atoms): 369 s on 16 vCPUs (Intel Xeon).", "HSE06 band edges of CaWO₄, at listed points and over the zone, in our DFT code (12 atoms): 21 s on 16 vCPUs (AMD EPYC)."]}